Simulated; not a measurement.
{"subject": "Segregation of Si to the Σ11 (332)[1-10] symmetric tilt boundary of Cu (fcc)", "series": ["Guests at the Σ11 (332)[1-10] symmetric tilt boundary of Cu (fcc), in which the guest changes", "Si at the grain boundaries of Cu (fcc), in which the boundary changes", "Si at the Σ11 (332)[1-10] symmetric tilt boundary of fcc metals, in which the host changes"], "method": "Plane-wave PAW r²SCAN, at a cutoff of 450 eV, with no spin–orbit coupling, zero-point energy or entropy. The periodic cell has 248 sites and one guest for every 1.20 nm² of the boundary, 10.1 Å from its images. Its size is fixed, and its second boundary, whose atoms are held, is 12.1 Å away. The learned potential PET-MAD proposed forms at the boundary from 68 starts. r²SCAN relaxed 8 of those forms, mostly the likeliest to be lowest. The perfect crystal, in a cell of 108 sites, was searched likewise. The starts had the guest both on sites and in holes, and an atom that it replaces goes to the perfect crystal. A guest beside a vacancy wasn't tried, and a large one may lie lower there. Relaxations ran to 0.015 eV/Å, looser than the program's default, on 4 k-points with a Gaussian smearing of 0.25 eV. Each energy is a single point on 21 k-points, at a smearing of 0.15 eV, with a search for lower electronic states, extrapolated to no smearing. In those the program solves a few k-points and interpolates to the rest, which isn't its default, and the search's trials take a coarser mesh. The other cells' meshes are about as dense. The other methods are such single points on r²SCAN's lowest structures, scaled to their own volume of Cu: PBEsol (360 eV, lengths × 0.9964) and RPBE (360 eV, lengths × 1.0269). Neighbours are an element's atoms up to 1.25 times as far as its nearest. A segregation energy is a form's energy less that of the guest's lowest form in the perfect crystal, so a negative one means that the boundary binds it. Whether the guest would dissolve or precipitate isn't tested.", "known_errors": "In our tests on 14 cases in metals, twice the area moved the lowest segregation energy by 0.04 eV on average (6% of the mean size, and at most 0.20 eV), and the change in the work of separation by 0.05 eV on average (5% of the mean size, and at most 0.39 eV). Harder searches on other potentials found a form over 0.05 eV lower, in the bulk or at the boundary, in none of 40 random cases, and on the faces in 1 of 40.", "lab_check": "This sort missed its lab check, of segregation energies in metals. Differences between guests' enthalpies in one metal were off by 0.43 eV, or 139% of their measured size. The median of three of our higher-energy boundaries stood for a polycrystal. Ours is the lowest site's energy at 0 K, while a measurement is made hot, and averages over many sites.", "clean_boundary": {"method": "r²SCAN", "crystal": "fcc", "sigma": 11, "disorientation_deg": 50.48, "energy_J_m2": 0.771, "excess_volume_A": 0.24, "work_of_separation_J_m2": 2.65, "roomiest_hole_radius_A": 2.02, "roomiest_hole_radius_in_the_bulk_A": 1.79, "repeat_in_coincidence_cells": 1, "found_by": "A search of 1,352 trials on interatomic potentials, ranked by the learned PET-MAD, varied the grains' slide, the boundary's number of atoms and its repeat, at the crystal's composition. r²SCAN relaxed the lowest candidates, and this is the lowest of those that ended soundly, or the simplest that ties with it."}, "in_the_perfect_crystal": [{"form": "in place of Cu", "r²SCAN": {"site_without_the_guest": {"neighbours": "12 Cu at a mean 2.53 Å", "Voronoi_volume_A3": 11.4}, "guest_to_neighbours_A": {"Cu": [2.52, 2.52, 2.52, 2.52, 2.52, 2.52, 2.52, 2.52, 2.52, 2.52, 2.52, 2.52]}, "guest_Voronoi_volume_A3": 11.3, "largest_move_of_the_host_A": 0.02, "guest_Bader_charge_e": 0.1}}], "at_the_boundary": [{"form": "in place of Cu, 0.6 Å from the plane", "such_places_per_nm2": 6.67, "r²SCAN": {"site_without_the_guest": {"neighbours": "10 Cu at a mean 2.46 Å", "Voronoi_volume_A3": 11.5}, "guest_to_neighbours_A": {"Cu": [2.32, 2.36, 2.42, 2.42, 2.42, 2.42, 2.45, 2.45, 2.53, 2.53]}, "guest_Voronoi_volume_A3": 11.1, "largest_move_of_the_host_A": 0.09, "guest_Bader_charge_e": 0.18, "segregation_energy_eV": -0.21}}, {"form": "in place of Cu, 2.4 Å from the plane", "such_places_per_nm2": 6.67, "r²SCAN": {"site_without_the_guest": {"neighbours": "11 Cu at a mean 2.50 Å", "Voronoi_volume_A3": 11.5}, "guest_to_neighbours_A": {"Cu": [2.4, 2.4, 2.42, 2.42, 2.48, 2.49, 2.49, 2.53, 2.53, 2.56, 2.56]}, "guest_Voronoi_volume_A3": 11.3, "largest_move_of_the_host_A": 0.04, "guest_Bader_charge_e": 0.13, "segregation_energy_eV": -0.15}}, {"form": "in place of Cu, 1.1 Å from the plane", "such_places_per_nm2": 6.67, "r²SCAN": {"site_without_the_guest": {"neighbours": "11 Cu at a mean 2.56 Å", "Voronoi_volume_A3": 12.4}, "guest_to_neighbours_A": {"Cu": [2.31, 2.43, 2.43, 2.46, 2.47, 2.5, 2.51, 2.51, 2.64, 2.64]}, "guest_Voronoi_volume_A3": 12.0, "largest_move_of_the_host_A": 0.11, "guest_Bader_charge_e": 0.16, "segregation_energy_eV": -0.08}}, {"form": "in place of Cu, 1.4 Å from the plane", "such_places_per_nm2": 6.67, "r²SCAN": {"site_without_the_guest": {"neighbours": "12 Cu at a mean 2.54 Å", "Voronoi_volume_A3": 11.5}, "guest_to_neighbours_A": {"Cu": [2.42, 2.42, 2.42, 2.49, 2.49, 2.52, 2.52, 2.57, 2.57, 2.58, 2.66, 2.66]}, "guest_Voronoi_volume_A3": 11.3, "largest_move_of_the_host_A": 0.06, "guest_Bader_charge_e": 0.1, "segregation_energy_eV": -0.08}}, {"form": "in place of Cu, 1.5 Å from the plane (the roomiest site)", "such_places_per_nm2": 6.67, "r²SCAN": {"site_without_the_guest": {"neighbours": "12 Cu at a mean 2.63 Å", "Voronoi_volume_A3": 12.9}, "guest_to_neighbours_A": {"Cu": [2.49, 2.49, 2.51, 2.51, 2.54, 2.54, 2.56, 2.56, 2.63, 2.64, 2.9, 2.97]}, "guest_Voronoi_volume_A3": 12.6, "largest_move_of_the_host_A": 0.06, "guest_Bader_charge_e": 0.06, "segregation_energy_eV": 0.01}}, {"form": "in place of Cu, 3.3 Å from the plane", "such_places_per_nm2": 6.67, "r²SCAN": {"site_without_the_guest": {"neighbours": "12 Cu at a mean 2.54 Å", "Voronoi_volume_A3": 11.5}, "guest_to_neighbours_A": {"Cu": [2.48, 2.48, 2.48, 2.52, 2.52, 2.52, 2.52, 2.55, 2.56, 2.56, 2.57, 2.57]}, "guest_Voronoi_volume_A3": 11.4, "largest_move_of_the_host_A": 0.05, "guest_Bader_charge_e": 0.1, "segregation_energy_eV": 0.02}}, {"form": "in place of Cu, 3.0 Å from the plane (the tightest site)", "such_places_per_nm2": 6.67, "r²SCAN": {"site_without_the_guest": {"neighbours": "12 Cu at a mean 2.53 Å", "Voronoi_volume_A3": 11.4}, "guest_to_neighbours_A": {"Cu": [2.47, 2.47, 2.49, 2.49, 2.49, 2.52, 2.52, 2.53, 2.53, 2.55, 2.56, 2.6]}, "guest_Voronoi_volume_A3": 11.3, "largest_move_of_the_host_A": 0.03, "guest_Bader_charge_e": 0.11, "segregation_energy_eV": 0.04}}], "lowest_form": {"segregation_energy_eV": {"r²SCAN": -0.21, "PBEsol": -0.21, "RPBE": -0.21}, "agreement": "The methods agree on the sign. In r²SCAN, PBEsol and RPBE the boundary binds the guest. They span 0.00 eV, or 0% of the largest."}, "cohesion": {"method": "The cell is parted at the weakest cut that was found for the clean boundary (others may be as weak) by 13 Å of vacuum, with a dipole correction, and relaxed. The change in the work of separation is the guest's energy on the faces less that in its lowest form at the boundary (Rice and Wang's measure), so a positive one strengthens it and a negative one embrittles it. This is ideal brittle parting, with no plasticity, and it matters only as far as the guest gathers there. r²SCAN relaxed 3 of the potential's forms on the faces.", "lab_check": "This sort passed its lab check, of the sign of a guest's effect on cohesion in metals. Most of those measurements are loose, and the size of the change is unchecked.", "with_the_guest_in_its_lowest_form_on_or_just_under_either_face": {"form": "in place of Cu, 0.6 Å beneath the outermost plane of a face, though open to the vacuum", "r²SCAN": {"site_without_the_guest": {"neighbours": "9 Cu at a mean 2.52 Å"}, "guest_to_neighbours_A": {"Cu": [2.47, 2.47, 2.48, 2.48, 2.5, 2.5, 2.52, 2.54, 2.54]}, "largest_move_of_the_host_A": 0.06, "guest_Bader_charge_e": 0.01, "change_in_work_function_eV": 0.01, "segregation_energy_eV": -0.46}, "change_in_work_of_separation_eV_per_guest": {"r²SCAN": -0.25, "PBEsol": -0.19, "RPBE": -0.1}, "at_this_coverage": {"r²SCAN": {"J_m2": -0.03, "percent_of_the_clean_work": -1.3}}, "agreement": "The methods agree on the sign. In r²SCAN, PBEsol and RPBE it lowers the work of separation of the boundary. They span 0.15 eV, or 60% of the largest."}, "with_the_guest_left_where_that_cut_finds_it": {"form": "in place of Cu, in the outermost plane of a face", "r²SCAN": {"site_without_the_guest": {"neighbours": "7 Cu at a mean 2.48 Å"}, "guest_to_neighbours_A": {"Cu": [2.42, 2.42, 2.43, 2.45, 2.45, 2.46, 2.46]}, "largest_move_of_the_host_A": 0.1, "guest_Bader_charge_e": 0.05, "change_in_work_function_eV": 0.09, "segregation_energy_eV": -0.46}, "change_in_work_of_separation_eV_per_guest": {"r²SCAN": -0.24, "PBEsol": -0.18, "RPBE": -0.08}, "at_this_coverage": {"r²SCAN": {"J_m2": -0.03, "percent_of_the_clean_work": -1.2}}, "agreement": "The methods agree on the sign. In r²SCAN, PBEsol and RPBE it lowers the work of this parting, which isn't the easiest. They span 0.16 eV, or 67% of the largest."}}, "structure": {"about": "The lowest form at the boundary, relaxed in r²SCAN, in Å, from the guest outwards. The boundary is normal to z.", "cell": [[10.113, 0.0, 0.0], [5.057, 11.859, 0.0], [0.0, 0.0, 24.108]], "atoms": "Si 0.00 0.00 0.00; Cu 0.00 1.72 1.57; Cu 0.00 -1.08 -2.10; Cu 1.25 1.13 -1.73; Cu -1.25 1.14 -1.73; Cu 1.26 -0.55 1.99; Cu -1.26 -0.55 1.99; Cu -1.26 -2.10 -0.06; Cu 1.26 -2.10 -0.06; Cu 2.53 0.07 0.00; Cu -2.53 0.07 0.00; Cu 0.00 3.16 -0.92; Cu 2.54 -1.08 -2.12; Cu -2.54 -1.08 -2.12; Cu 2.54 1.75 1.65; Cu -2.55 1.75 1.65; Cu 0.00 -2.82 2.11; Cu 0.00 0.51 3.88; Cu 2.53 3.14 -0.91; Cu -2.53 3.13 -0.91; Cu 0.00 2.15 -3.58; Cu 1.26 0.00 -4.02; Cu -1.26 0.00 -4.02; Cu 1.27 -3.23 -2.40; Cu -1.27 -3.23 -2.40; Cu 0.00 -4.20 -0.50; Cu -1.27 3.85 1.24; Cu 1.26 3.85 1.24; Cu -2.53 -2.81 2.08; Cu 2.53 -2.81 2.08; Cu 3.79 -0.57 2.01; Cu -3.80 -0.57 2.00; Cu 3.79 1.14 -1.77; Cu -3.79 -2.10 -0.05; Cu -3.79 1.14 -1.77; Cu 3.80 -2.10 -0.05; Cu 1.25 2.70 3.55; Cu -1.26 2.70 3.55; Cu 2.52 0.51 3.88; Cu -2.53 0.51 3.88; Cu -1.27 -1.72 4.16; Cu 1.26 -1.72 4.16; Cu 0.00 -2.18 -4.33; Cu 2.52 2.15 -3.57; Cu -2.52 2.14 -3.58; Cu -2.53 -4.19 -0.48; Cu 2.53 -4.19 -0.48; Cu 5.06 0.08 0.00; Cu 1.26 4.21 -2.99; Cu -1.27 4.21 -2.99; Cu -2.53 -2.18 -4.33; Cu 2.53 -2.18 -4.33; Cu -3.79 -3.23 -2.40; Cu -3.79 0.00 -4.02; Cu 3.79 0.00 -4.02; Cu 3.79 3.85 1.24; Cu -5.06 -1.08 -2.11; Cu 1.27 5.38 -0.82; Cu -1.27 5.38 -0.82; Cu 5.06 1.74 1.65; Cu 1.26 -4.79 2.96; Cu -1.27 -4.79 2.96; Cu 0.00 4.85 3.29; Cu 3.79 2.70 3.57; Cu -3.79 2.71 3.57; Cu 3.79 -1.73 4.17; Cu -3.79 -1.73 4.17; Cu 0.00 -5.84 1.18; Cu 5.05 3.13 -0.91; Cu 0.00 1.08 -5.94; Cu 0.00 -5.43 -2.72; Cu 0.00 -3.78 4.78; Cu 1.26 1.56 5.79; Cu -1.27 1.56 5.79; Cu 0.00 -0.63 6.11; Cu -5.06 -2.81 2.09; Cu 2.53 4.85 3.29; Cu -2.53 4.85 3.29; Cu 5.05 0.50 3.89; Cu 3.79 4.20 -2.99; Cu 1.26 3.19 -5.43; Cu -1.26 3.19 -5.43; Cu 2.53 -5.84 1.18; Cu -2.53 -5.84 1.18; Cu 1.26 -1.11 -6.25; Cu -1.27 -1.11 -6.26; Cu 1.26 -4.37 -4.63; Cu -1.26 -4.37 -4.63; Cu 2.53 1.08 -5.94; Cu -2.53 1.08 -5.94; Cu 5.06 2.15 -3.59; Cu 2.53 -5.43 -2.71; Cu -2.53 -5.43 -2.71; Cu -5.05 -4.19 -0.48; Cu 2.53 -3.78 4.78; Cu -2.53 -3.78 4.78; Cu 3.79 5.37 -0.82; Cu -2.53 -0.63 6.11; Cu 2.53 -0.63 6.11; Cu 0.00 3.74 5.50; Cu -3.79 -4.79 2.96; Cu -5.06 -2.18 -4.33; Cu 3.79 1.56 5.80; Cu -3.79 1.56 5.80; Cu 2.52 3.74 5.50; Cu -2.53 3.74 5.50; Cu 0.00 5.30 -4.93; Cu -1.27 -2.74 6.61; Cu 1.26 -2.74 6.61; Cu 0.00 -3.29 -6.54; Cu 3.79 3.18 -5.43; Cu 3.79 -1.11 -6.25; Cu -3.79 -1.11 -6.25; Cu -3.79 -4.36 -4.62; Cu -6.32 -3.23 -2.40; Cu 6.32 3.85 1.23; Cu 2.53 5.30 -4.93; Cu -2.53 5.30 -4.93; Cu 5.05 4.85 3.29; Cu 2.53 -3.30 -6.55; Cu -2.53 -3.30 -6.55; Cu -5.06 -5.84 1.18; Cu 5.06 1.08 -5.94; Cu -5.06 -5.42 -2.71; Cu -5.06 -3.78 4.78; Cu -5.06 -0.63 6.11; Cu 1.26 5.93 5.20; Cu -1.27 5.93 5.20; Cu 3.79 -2.74 6.62; Cu -3.79 -2.74 6.62; Cu 1.26 0.45 8.03; Cu -1.27 0.45 8.03; Cu 6.32 4.20 -2.99; Cu 0.00 2.63 7.72; Cu 0.00 -0.05 -8.17; Cu 1.26 2.18 -7.88; Cu -1.27 2.18 -7.89; Cu 6.32 5.37 -0.82; Cu 5.06 3.75 5.51; Cu 0.00 4.23 -7.27; Cu -6.32 -4.79 2.96; Cu 2.52 2.63 7.72; Cu -2.53 2.63 7.72; Cu 2.53 -0.05 -8.17; Cu -2.53 -0.05 -8.17; Cu 0.00 -4.85 7.12; Cu 0.00 -1.70 8.46; Cu 3.79 5.93 5.21; Cu 2.53 4.23 -7.27; Cu -2.53 4.23 -7.28; Cu 5.06 5.30 -4.94; Cu 1.26 -5.48 -6.85; Cu -1.27 -5.48 -6.85; Cu 1.26 -2.26 -8.48; Cu -1.27 -2.26 -8.48; Cu 3.79 0.45 8.03; Cu -3.80 0.45 8.03; Cu -5.06 -3.30 -6.54; Cu 6.32 3.18 -5.43; Cu 1.26 4.81 7.43; Cu -1.27 4.81 7.43; Cu -6.32 -4.36 -4.62; Cu 2.53 -4.85 7.12; Cu -2.53 -4.85 7.12; Cu 2.53 -1.70 8.46; Cu -2.53 -1.70 8.46; Cu 3.79 2.18 -7.88; Cu -3.79 2.18 -7.89; Cu -3.79 -5.48 -6.85; Cu 3.79 -2.26 -8.48; Cu -3.80 -2.26 -8.48; Cu 5.05 2.63 7.72; Cu -5.06 -0.06 -8.17; Cu 3.79 4.81 7.43; Cu 0.00 -4.40 -8.77; Cu 5.05 4.22 -7.27; Cu 1.26 -3.75 9.06; Cu -1.27 -3.75 9.06; Cu -5.06 -4.85 7.12; Cu -5.06 -1.70 8.46; Cu 0.00 1.53 9.94; Cu 6.32 5.93 5.21; Cu 2.53 -4.40 -8.77; Cu -2.53 -4.40 -8.77; Cu 1.26 1.01 -10.05; Cu -1.27 1.01 -10.05; Cu 2.53 1.53 9.94; Cu -2.53 1.53 9.94; Cu 1.26 -0.69 10.28; Cu -1.27 -0.69 10.28; Cu 1.26 3.67 9.66; Cu -1.27 3.67 9.66; Cu 0.00 -1.29 -10.39; Cu 0.00 3.25 -9.97; Cu -3.80 -3.75 9.07; Cu 1.26 5.24 -9.10; Cu -1.27 5.24 -9.10; Cu 2.53 -1.29 -10.39; Cu -2.53 -1.29 -10.39; Cu 2.53 3.25 -9.97; Cu -2.53 3.25 -9.97; Cu 3.79 1.01 -10.05; Cu -3.80 1.01 -10.05; Cu -6.32 -5.48 -6.85; Cu 6.32 4.81 7.43; Cu 3.79 -0.69 10.28; Cu -3.79 -0.69 10.28; Cu 3.79 3.67 9.66; Cu -5.06 -4.40 -8.77; Cu 0.00 5.87 9.34; Cu 3.79 5.24 -9.10; Cu 5.05 1.53 9.95; Cu 2.53 5.87 9.34; Cu -2.53 5.87 9.35; Cu 1.26 -3.39 -10.82; Cu -1.27 -3.39 -10.82; Cu 0.00 -2.68 11.14; Cu -5.06 -1.29 -10.39; Cu 5.05 3.25 -9.97; Cu -6.32 -3.75 9.07; Cu 2.53 -2.68 11.14; Cu -2.53 -2.68 11.14; Cu -3.80 -3.39 -10.82; Cu 0.00 0.37 12.05; Cu 6.32 3.67 9.66; Cu 5.05 5.87 9.34; Cu 0.00 -5.56 -10.87; Cu 6.32 5.24 -9.10; Cu 2.53 0.37 12.05; Cu -2.53 0.37 12.05; Cu 1.26 -4.92 11.23; Cu -1.27 -4.92 11.23; Cu 1.26 2.54 12.00; Cu -1.27 2.54 12.00; Cu 0.00 4.64 11.57; Cu 2.53 -5.56 -10.87; Cu -2.53 -5.56 -10.87; Cu -5.06 -2.68 11.14; Cu 2.53 4.64 11.57; Cu -2.53 4.64 11.57; Cu -3.80 -4.92 11.23; Cu 3.79 2.54 12.00; Cu -3.80 2.54 12.00; Cu -6.32 -3.39 -10.82; Cu 5.05 0.37 12.05; Cu -5.06 -5.56 -10.87; Cu 5.05 4.64 11.57; Cu -6.32 -4.92 11.23"}, "run_times": ["relaxations with the learned potential PET-MAD, which propose the guest's sites, 3 runs (108 to 248 atoms): 118 to 884 s each on 16 vCPUs (AMD EPYC, Intel Xeon).", "r²SCAN relaxation, 4 runs (108 to 109 atoms): 94 to 186 s each on 8 vCPUs (AMD EPYC).", "r²SCAN single point, with a search for lower electronic states, in the DFT code, 2 runs (108 atoms): 354 to 399 s each on 16 vCPUs (AMD EPYC).", "PBEsol stresses of the perfect crystal, for its lattice, in the DFT code (1 atoms): 4 s on 16 vCPUs (AMD EPYC).", "PBEsol single point, with a search for lower electronic states, in the DFT code, 2 runs (108 atoms): 319 to 565 s each on 8 vCPUs (AMD EPYC).", "RPBE stresses of the perfect crystal, for its lattice, in the DFT code (1 atoms): 5 s on 16 vCPUs (AMD EPYC).", "RPBE single point, with a search for lower electronic states, in the DFT code, 2 runs (108 atoms): 466 to 529 s each on 8 vCPUs (AMD EPYC).", "r²SCAN relaxation, 10 runs (248 to 249 atoms): 231 to 1,481 s each on 16 vCPUs (AMD EPYC, Intel Xeon, Intel Xeon 6975P-C).", "r²SCAN single point, with a search for lower electronic states, in the DFT code (248 atoms): 1,270 s on 32 vCPUs (Intel Xeon).", "r²SCAN single point, with a search for lower electronic states, in the DFT code, 9 runs (248 atoms): 73 to 112 s each on one H100.", "PBEsol single point, with a search for lower electronic states, in the DFT code, 3 runs (248 atoms): 43 to 56 s each on one H100.", "PBEsol single point, with a search for lower electronic states, in the DFT code, 2 runs (248 atoms): 46 to 56 s each on one H200.", "RPBE single point, with a search for lower electronic states, in the DFT code, 3 runs (248 atoms): 41 to 61 s each on one H100.", "RPBE single point, with a search for lower electronic states, in the DFT code, 2 runs (248 atoms): 44 to 61 s each on one H200.", "r²SCAN relaxation (248 atoms): 18 s on one H200.", "r²SCAN relaxation, 4 runs (248 atoms): 18 to 23 s each on one H100.", "r²SCAN single point, with a search for lower electronic states, in the DFT code (248 atoms): 106 s on one H200."]}